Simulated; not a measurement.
{"material": "Cmcm ZrSi₂(010) on Pnma Sr₃SiO(010)", "family": "metals on semiconductors and insulators", "design": {"substrate": "Sr3SiO", "film": "ZrSi2", "fit": 1}, "method": "One abrupt interface between two stoichiometric slabs in vacuum, at 0 K, with the film strained to the substrate. Indices are on the axes of each space group's standard setting. Each crystal was relaxed beforehand in r²SCAN+rVV10 in VASP. The learned potential PET-MAD ranked its faces and endings, and with D3 chose the arrangement, and but for magnetic metals and some other magnets set the film's thinning and inner displacements and each slab's far face, which DFT holds as they are. r²SCAN+rVV10 in our DFT code (PAW, 480 eV, dipole correction) relaxed up to 6 Å on each side of the interface, and the same atoms of each slab alone, for up to three pairs of endings. The values are those of the pair with the highest work of separation less the cost of its two cuts, which is the potential's less what the bare slabs gain in DFT. Band edges are those of the unstrained bulk crystals in HSE06, plus any spin–orbit shift from r²SCAN in VASP, lined up by the atoms' potentials in each slab's middle, and followed to the interface along any field there.", "check_against_measurements": {"summary": "The barriers were compared with published measurements on 249 pairs, whatever face was measured and with a pair's two barriers related by its measured gap, and were 0.45 eV off for electrons and 0.53 for holes (root mean square), with the largest misses on wide gaps. Their differences between two substrates under one metal beat predicting none, though for electrons only narrowly without the gaps of over 5 eV, but those between two metals on one substrate didn't: they were 0.44 eV off against 0.38, though 70% of those measured at 0.2 eV or more had the right sign. The works were compared with those of 62 pairs, mostly from liquid drops on ceramics or glass and then raised by 28% (the median by which the solid metals' calculated surface energies exceed their liquids' measured surface tensions), and were 0.76 J/m² too high on average, most of all on nitrides, SiC and diamond, and their differences were worse than predicting none (1.04 against 0.54 J/m²). The dipole is unchecked. Where two metals' barriers were calculated to differ by 0.65 eV or more, the measured difference was typically a third of that, so a ranking of metals is the calculation's, and may not hold in real contacts. The 25 electron barriers that were calculated at 0.6 eV or less, with 1.5 eV or more for holes, were 0.5 eV too low on average. About a fifth of the library was added after this comparison: most of its magnets, ordered alloys and semimetals, every crystal of over 24 atoms, and those with Pr, Nd or a noble gas. Eleven electron barriers with those metals, seven of them Cr's, were then 0.77 eV off, or 0.43 without Cr on BN, which was 2.2 eV too low. Three more were stopped unfinished.", "properties": {"electron barrier": {"bar": "missed, with an error in a change of substrate of 0.63 eV, against a bar of 0.40 and 1.31 for predicting no change", "least_change_taken_as_resolved": "0.65 eV"}, "hole barrier": {"bar": "missed, with an error in a change of substrate of 0.80 eV, against a bar of 0.40 and 1.71 for predicting no change", "least_change_taken_as_resolved": "0.8 eV"}}, "failed": {"a barrier's change between two metals on one substrate": "an error of 0.44 eV, against a bar of 0.40 and 0.38 for predicting no change", "work of separation": "an error in a change of 1.04 J/m², against a bar of 0.45 and 0.54 for predicting no change"}}, "known_limit": "Against measurements of liquid metals on crystals with a gap, this method's works of separation did worse than predicting no change. They are those of ideal, clean faces, and can be many times the measured ones, above all on diamond, SiC and nitrides.", "warnings": ["Nothing tests how far the two crystals would react in time, or whether this interface could be grown. Other faces, endings or oxygen contents can give very different values."], "caution": "Some of these results are doubtful; see the notes after them.", "substrate": {"formula": "Sr3SiO", "space_group": "Pnma", "lattice_lengths_A": [7.107, 10.057, 7.12], "face": "(010)", "cells_in_the_ending": 1, "outer_planes_before_relaxing": "Sr₂O, Sr₂Si₂ at 2.5 Å (the cut goes through a plane of Sr₄O₂, and leaves it partly filled, with Sr₂O)", "on_the_relaxed_bare_face": "each element's outermost atom lies at a depth of 0.0 Å for Sr, 0.2 Å for O and 2.9 Å for Si", "hse06_gap_eV": 0.68, "r2scan_rvv10_gap_without_spin_orbit_coupling_eV": 0.47, "spin_orbit_coupling_included": true, "bare_ionisation_energy_eV": 2.44, "bare_electron_affinity_eV": 1.76}, "film": {"formula": "ZrSi2", "space_group": "Cmcm", "lattice_lengths_A": [3.682, 14.811, 3.664], "face": "(010)", "cells_in_the_ending": 1, "outer_planes_before_relaxing": "Si₂, Zr at 2.1 Å, Si at 2.9 Å", "on_the_relaxed_bare_face": "each element's outermost atom lies at a depth of 0.0 Å for Si and 2.3 Å for Zr", "note": "The lattice lengths are the unstrained crystal's, and the bare levels the strained film's.", "bare_work_function_eV": 5.42}, "fit": "4 cells of ZrSi₂(010) on 1 of Sr₃SiO(010), with [001] along [100], in 50.6 Å² and 98 atoms; the film is strained by −3.0% and −3.3% in the plane and +2.9% along its normal", "values": {"electron_barrier_eV": 0.77, "hole_barrier_eV": -0.09, "work_of_separation_J_per_m2": 1.69, "shortest_distance_across_A": 1.69, "interface_dipole_eV": 2.89}, "standard_errors": {"work_of_separation_J_per_m2": 0.07, "electron_barrier_eV": 0.2, "hole_barrier_eV": 0.2, "interface_dipole_eV": 0.57, "shortest_distance_across_A": 0.02}, "definitions": {"electron_barrier_eV": "The substrate's conduction edge less the Fermi level.", "hole_barrier_eV": "The Fermi level less the substrate's valence edge.", "work_of_separation_J_per_m2": "The energy to part the interface into two relaxed slabs, with the film still strained.", "shortest_distance_across_A": "The shortest distance between an atom of the substrate and one of the film.", "interface_dipole_eV": "How far joining raises the film's levels against the substrate's, from where a common vacuum level puts them.", "standard_errors": "Rough allowances for tied endings, a field in a slab, charge in r²SCAN's bands or a semimetal's gap on the k-mesh. They aren't statistical, and leave out the method's own error."}, "search": ["the learned potential PET-MAD, with D3's dispersion, relaxed 30 placings of 3 pairs of endings, and has a work of separation of 1.46 J/m² for this one", "Sr₃SiO ends, before relaxing and in one cell of its face, in Sr₂O, Sr₂Si₂ at 2.5 Å (the cut goes through a plane of Sr₄O₂, and leaves it partly filled, with Sr₂O)", "ZrSi₂ ends, before relaxing and in one cell of its face, in Si₂, Zr at 2.1 Å, Si at 2.9 Å"], "other_endings": ["in the same DFT with ZrSi₂ ending in Si, Zr at 0.8 Å, Si₂ at 2.9 Å, which ranks 0.01 J/m² behind: electron barrier 0.75 eV, hole barrier −0.07 eV, dipole +1.83 eV and work of separation 1.54 J/m², with a bare work function of 4.34 eV for ZrSi₂ and Si–O nearest across (its joined cell's furthest atom, of Sr, moved 1.81 Å; less sure, for charge in r²SCAN's own bands, a negative barrier, states deep in a bare slab's gap, a rearranged joined cell and a rearranged bare slab)", "in the same DFT with ZrSi₂ ending in Zr, Si at 0.8 Å, Si at 2.3 Å, which ranks 0.14 J/m² behind: electron barrier 0.60 eV, hole barrier 0.08 eV, dipole +1.16 eV and work of separation 1.52 J/m², with a bare work function of 3.52 eV for ZrSi₂ and Zr–O nearest across (its joined cell's furthest atom, of Sr, moved 0.37 Å; less sure, for charge in r²SCAN's own bands, states deep in a bare slab's gap and a rearranged bare slab)", "another pair of endings ties with the first, in this ranking or in the potential's alone, so its values could have come first"], "bonding": "shortest distance across 1.69 Å (Si–O, the film's atom first); contacts within 1.17 times their covalent radii and 0.7 Å of both atoms' shortest: Si–O 2.0 per nm² at 1.69 Å, Si–Sr 9.9 per nm² at 2.98–3.25 Å", "structure": {"cell_A": [[7.107, 0.0, 0.0], [0.0, 7.12, 0.0], [0.0, 0.0, 53.76]], "symbols": "O Sr Sr Sr Sr Si Si Sr Sr O O Sr Sr Sr Sr Si Si Sr Sr O O Sr Sr Sr Sr Si Si Sr Sr O O Sr Sr Sr Sr Si Si Sr Sr O O Sr Sr Sr Sr Si Si Sr Sr O Zr Si Si Zr Si Si Zr Si Si Zr Si Si Zr Si Si Zr Si Si Zr Si Si Zr Si Si Zr Si Si Zr Si Si Zr Si Si Zr Si Si Zr Si Si Zr Si Si Zr Si Si Zr Si Si", "substrate_atoms": 50, "positions_from_the_learned_potential_A": [[3.63, 3.91, 6.75], [2.03, 5.37, 7.0], [5.49, 5.0, 6.95], [7.01, 0.6, 9.06], [3.47, 2.8, 8.79], [3.83, 6.9, 9.09], [0.22, 3.66, 9.13], [5.52, 5.11, 11.22], [1.99, 5.5, 11.2], [0.02, 0.05, 11.53], [3.57, 3.51, 11.6], [1.6, 1.99, 11.88], [5.12, 1.58, 11.88], [0.04, 6.72, 14.08], [3.6, 3.96, 14.08], [3.44, 0.02, 14.08], [6.99, 3.54, 14.08], [5.15, 1.6, 16.3], [1.6, 1.96, 16.3], [3.55, 3.56, 16.59], [0.0, 0.0, 16.59], [1.95, 5.52, 16.88], [5.51, 5.16, 16.88], [7.06, 0.4, 19.1], [3.51, 3.16, 19.1], [3.67, 7.1, 19.1], [0.12, 3.58, 19.1], [5.51, 5.16, 21.33], [1.95, 5.52, 21.33], [0.0, 0.0, 21.62], [3.55, 3.56, 21.62], [1.6, 1.96, 21.91], [5.15, 1.6, 21.91], [0.04, 6.72, 24.13], [3.6, 3.96, 24.13], [3.44, 0.02, 24.13], [6.99, 3.54, 24.13], [5.2, 1.67, 26.43], [1.68, 1.89, 26.42], [3.56, 3.56, 26.6], [7.11, 7.11, 26.7], [1.9, 5.43, 26.96], [5.43, 5.18, 26.98], [6.99, 0.36, 29.26], [3.34, 3.09, 29.56], [3.68, 0.06, 28.83], [0.18, 3.5, 28.86], [6.36, 3.88, 31.67], [3.1, 6.25, 31.59], [3.88, 3.89, 31.87], [0.33, 1.97, 47.01], [5.66, 0.19, 46.62], [0.33, 0.19, 44.94], [5.66, 1.97, 43.97], [5.66, 0.19, 41.83], [0.33, 1.97, 41.83], [0.33, 0.19, 39.66], [5.66, 1.98, 38.8], [0.33, 5.52, 37.25], [5.68, 0.2, 36.38], [5.64, 5.56, 34.22], [0.34, 0.16, 33.99], [0.33, 5.53, 47.01], [5.66, 3.75, 46.62], [0.33, 3.75, 44.94], [5.66, 5.53, 43.97], [5.66, 3.75, 41.83], [0.33, 5.53, 41.83], [0.33, 3.75, 39.66], [5.66, 5.54, 38.8], [0.32, 1.98, 37.26], [5.65, 3.75, 36.44], [5.64, 1.99, 34.19], [0.37, 3.72, 34.43], [3.88, 1.97, 47.01], [2.11, 0.19, 46.62], [3.88, 0.19, 44.94], [2.11, 1.97, 43.97], [2.11, 0.19, 41.83], [3.88, 1.97, 41.83], [3.89, 0.19, 39.66], [2.11, 1.98, 38.8], [3.88, 5.55, 37.24], [2.1, 0.2, 36.4], [2.12, 5.46, 34.33], [3.91, 0.21, 34.33], [3.88, 5.53, 47.01], [2.11, 3.75, 46.62], [3.88, 3.75, 44.94], [2.11, 5.53, 43.97], [2.11, 3.75, 41.83], [3.88, 5.53, 41.83], [3.89, 3.75, 39.66], [2.11, 5.54, 38.8], [3.89, 1.96, 37.25], [2.1, 3.74, 36.48], [2.11, 1.97, 34.15], [3.77, 3.67, 33.56]], "relaxed_positions_A": [[3.63, 3.91, 6.75], [2.03, 5.37, 7.0], [5.49, 5.0, 6.95], [7.01, 0.6, 9.06], [3.47, 2.8, 8.79], [3.83, 6.9, 9.09], [0.22, 3.66, 9.13], [5.52, 5.11, 11.22], [1.99, 5.5, 11.2], [0.02, 0.05, 11.53], [3.57, 3.51, 11.6], [1.6, 1.99, 11.88], [5.12, 1.58, 11.88], [0.04, 6.72, 14.08], [3.6, 3.96, 14.08], [3.44, 0.02, 14.08], [6.99, 3.54, 14.08], [5.15, 1.6, 16.3], [1.6, 1.96, 16.3], [3.55, 3.56, 16.59], [0.0, 0.0, 16.59], [1.95, 5.52, 16.88], [5.51, 5.16, 16.88], [7.06, 0.4, 19.1], [3.51, 3.16, 19.1], [3.67, 7.1, 19.1], [0.12, 3.58, 19.1], [5.51, 5.16, 21.33], [1.95, 5.52, 21.33], [0.0, 0.0, 21.62], [3.55, 3.56, 21.62], [1.6, 1.96, 21.91], [5.15, 1.6, 21.91], [0.04, 6.72, 24.13], [3.6, 3.96, 24.13], [3.44, 0.02, 24.13], [6.99, 3.54, 24.13], [5.27, 1.75, 26.46], [1.74, 1.82, 26.42], [3.53, 3.57, 26.62], [7.09, 7.1, 26.69], [1.81, 5.36, 26.88], [5.34, 5.26, 26.92], [7.05, 0.26, 29.22], [3.34, 3.16, 29.51], [3.58, 0.09, 28.75], [0.08, 3.47, 28.78], [6.41, 3.67, 31.67], [3.26, 6.32, 31.6], [3.92, 3.89, 31.89], [0.34, 1.99, 47.11], [5.67, 0.21, 46.72], [0.34, 0.21, 45.04], [5.67, 1.99, 44.07], [5.67, 0.21, 41.93], [0.34, 1.99, 41.94], [0.34, 0.21, 39.76], [5.67, 1.99, 38.9], [0.34, 5.57, 37.37], [5.68, 0.21, 36.45], [5.68, 5.58, 34.21], [0.34, 0.18, 33.94], [0.34, 5.55, 47.11], [5.67, 3.77, 46.72], [0.34, 3.77, 45.04], [5.67, 5.55, 44.07], [5.67, 3.77, 41.93], [0.34, 5.55, 41.94], [0.34, 3.77, 39.76], [5.67, 5.55, 38.9], [0.34, 1.98, 37.37], [5.68, 3.78, 36.53], [5.67, 1.98, 34.23], [0.37, 3.73, 34.45], [3.89, 1.99, 47.11], [2.11, 0.21, 46.72], [3.89, 0.21, 45.04], [2.11, 1.99, 44.07], [2.12, 0.21, 41.93], [3.89, 1.99, 41.94], [3.89, 0.21, 39.76], [2.12, 1.99, 38.9], [3.89, 5.55, 37.35], [2.12, 0.22, 36.47], [2.11, 5.49, 34.32], [3.91, 0.23, 34.37], [3.89, 5.55, 47.11], [2.11, 3.77, 46.72], [3.89, 3.77, 45.04], [2.11, 5.55, 44.07], [2.12, 3.77, 41.93], [3.89, 5.55, 41.94], [3.89, 3.77, 39.76], [2.12, 5.55, 38.9], [3.9, 2.0, 37.35], [2.09, 3.77, 36.57], [2.1, 1.98, 34.13], [3.76, 3.69, 33.56]], "largest_force_eV_per_A": 0.059}, "notes_on_the_results": {"warnings": ["Alone, the slab of Sr₃SiO has states deep in its gap, as a face that isn't fully reconstructed does. Its bare levels, the dipole and the work may therefore be far from a real surface's, and so may the line-up where the crystals hardly bond.", "The Fermi level has reached r²SCAN's own valence band, whose carriers hold it back, so the barriers are less sure. The edges are read just behind the relaxed atoms.", "A negative barrier's size isn't reliable, since the edges were corrected after the charge had settled, and the k-mesh misses the band's extremum. It means that there is little or no barrier, and that the other is about the gap.", "The joined cell has rearranged, moving an atom of Sr in Sr₃SiO by 1.8 Å, and another search could end elsewhere.", "Alone, the slab of Sr₃SiO has rearranged, moving an atom of Sr by 1.7 Å, much as in the joined cell. Its bare levels are that slab's, and the work is measured against it."]}, "run_times": ["structure search with the learned potential PET-MAD and D3 (98 atoms): 272 s on 16 vCPUs (AMD EPYC).", "r²SCAN+rVV10 potentials and edges of a bulk crystal in our DFT code (20 atoms): 8 s on 16 vCPUs (AMD EPYC).", "HSE06 band edges of a bulk crystal in our DFT code (20 atoms): 11 s on 60 vCPUs (AMD EPYC).", "r²SCAN+rVV10 relaxation of a slab in our DFT code, 6 runs (48 to 98 atoms): 35 to 416 s each on 16 vCPUs (Intel Xeon).", "r²SCAN+rVV10 single point of a slab in our DFT code, 5 runs (48 to 98 atoms): 40 to 409 s each on 16 vCPUs (Intel Xeon).", "r²SCAN+rVV10 relaxation of a slab in our DFT code (50 atoms): 346 s on 16 vCPUs (Intel Xeon).", "r²SCAN+rVV10 single point of a slab in our DFT code, 2 runs (50 to 98 atoms): 601 to 1,912 s each on 16 vCPUs (Intel Xeon)."]}